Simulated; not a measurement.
{"reaction": "Pt(CH2CHCH2)2 + BH3 → PtH(CH2CHCH2) + BH2CH2CHCH2", "what": "Exchange of ligands in the gas: CH2CHCH2 on Pt changes places with H on the B of BH3.", "abbreviations": {"CH2CHCH2": "allyl"}, "about": "One reaction of two uncharged molecules in the gas. The first is a precursor for atomic layer or chemical vapour deposition, a fragment of one or the product of its earlier exchanges, and the other a co-reactant, etchant, by-product or radical that it may meet. Such reactions run where doses overlap, and are only analogues of those on a surface. The reaction was listed by rule, so the same pair may react faster in another way, and its molecules may never have been made. Each is taken as a monomer, though some, such as BH3 and many of Al's, dimerise. Formulas show which atoms are joined, and no multiple bonds.", "method": {"program": "PySCF 2.15.1, in Gaussian basis sets with density fitting. Elements beyond Kr have scalar-relativistic core potentials, and lighter ones no relativity.", "search": "The learned potential OrbMol-v2 searched each molecule's shapes, conformers and spins. It sought the path from random guesses with the bonds half made, and by drawing the free molecules together, and followed each saddle down on both sides. Isomers of one complex are taken to interconvert freely.", "structures": "The lowest few forms of each molecule and the lowest path's saddles were relaxed in ωB97X-D3(BJ), in def2-TZVP with def2-SVP on C and H. So were that path's intermediates, and the reactants' complex and the deepest one where the potential binds them by over 34 kJ/mol, in one whole spin. That functional also gave the harmonic vibrations (by finite differences), the dipoles, the Mayer bond orders and the Hirshfeld charges, whose free atoms are spherical, spin-restricted Hartree–Fock ones.", "energies": "Single points on those structures in def2-TZVPD, with no counterpoise correction. ωB97M-V is the main method, and each molecule has the spin that is lowest in it. Open shells are unrestricted, and so is a singlet saddle, pair's complex or molecule with a partly filled d shell, where ωB97X-D3(BJ) finds that lower. Those states were tested for stability only in that functional, from which the others start. The d⁰ molecules of Cr, Ru and Os were tested too, unless a doubt says otherwise, but are taken as open shells only where all four functionals prefer that by 8 kJ/mol or more, since exact exchange favours it. Other singlet molecules are restricted and untested. r²SCAN has no exact exchange, and usually puts barriers too low. Spin–orbit coupling is left out, but for the levels of free O, OH and halogen atoms, which are from separate first-order PBE0 runs in our DFT code.", "CCSD(T)": "On restricted Hartree–Fock orbitals with a frozen core, in def2-TZVPP, plus MP2's change on going to def2-QZVPP. It isn't extrapolated to a complete basis. Transition metals' outer s and p shells, and the d shells of Ga to Br and In to I, are correlated in these valence bases with no counterpoise correction, which overbinds their saddles and complexes (by up to 26 kJ/mol, or 39%, in a few tests in MP2).", "thermal_terms": "Ideal gases at 1 bar, of rigid rotors with unscaled harmonic vibrations, each in one conformer. The entropy of modes under about 100 cm⁻¹ is damped by Grimme's formula. All the methods share these terms.", "rates": "Transition-state theory from the free reactants over each saddle, with Eckart's tunnelling. That is in series with their meeting, as hard spheres 5 Å across, and with the products' parting, by detailed balance with such a meeting (or for a single product, with its falling apart at kT/h). They're forward rates, in the limit of high pressure, with any complex in a steady state. An error of 10 kJ/mol changes one eightfold at 300 °C. The shared entropies' error can be tenfold too, and isn't in the spread."}, "known_errors": ["Against measurements on small molecules, ωB97M-V missed three of our five marks. Its reaction enthalpies are off by 7 kJ/mol on average (8%) in 27 cases with no transition metal, which passed, and by 20 (24%) in 14 with one, which missed. Its 16 rates of abstraction are off threefold on average, which passed. Its 12 other rates are off twentyfold, and their changes between like cases by 106%, which missed. The worst are its only two of transition metals: Ti(NMe2)4 with NH3 is ten million times too slow, for no known reason, and Fe(CO)4 with H2, which changes spin, 20,000 times too fast. Its 20 activation energies are off by 7 kJ/mol (42%), which missed. In that order CCSD(T), which lacks that Ti case, is off by 6%, 16%, elevenfold, eightfold and 21%. Four more cases have no calculated rate. Nearly all the rates are of silanes and germanes, and none is of Mo, W, Ru, Rh or Ir, nor of an exchange between centres, a silylation, an addition to an oxo or a transfer of O.", "In 47 random cases with a rate, most of them small, a separate search from other random starts gave one over ten times higher in 1 (2%), by 300,000 times, and over ten times lower in 2.", "DFT refines only the potential's lowest saddle for a stage, unless that fails. "], "molecules": {"Pt(CH2CHCH2)2": {"spin": "singlet", "reacting_bonds": ["Pt–C 2.11 Å, order 0.43; summed over that group's 3 donor atoms, 1.77"], "charges_e": ["Pt +0.27"], "dipole_D": 0.32, "symmetry_number": 2}, "BH3": {"spin": "singlet", "reacting_bonds": ["B–H 1.20 Å, order 0.98"], "charges_e": ["B +0.18"], "dipole_D": 0.0, "symmetry_number": 6}, "PtH(CH2CHCH2)": {"spin": "singlet", "reacting_bonds": ["Pt–H 1.61 Å, order 0.93"], "charges_e": ["Pt +0.15"], "dipole_D": 2.9, "symmetry_number": 1}, "BH2CH2CHCH2": {"spin": "singlet", "reacting_bonds": ["B–C 1.57 Å, order 1.07"], "charges_e": ["B +0.10"], "dipole_D": 1.34, "symmetry_number": 1}}, "reaction_enthalpy_at_298_K_kJ_mol": {"ωB97M-V": 85.9, "PW6B95-D3(BJ)": 81.4, "PBE0-D3(BJ)": 83.5, "r²SCAN-D4": 83.3, "CCSD(T)": 98.5, "range": "17.1 kJ/mol, 20% of their mean size", "signs": "agree"}, "of_which_zero_point_kJ_mol": 4.1, "reaction_entropy_at_298_K_J_mol_K": 57.8, "ωB97M-V_reaction_free_energy_at_1_bar_kJ_mol": {"100 °C": 64.2, "200 °C": 58.5, "300 °C": 52.8, "400 °C": 47.2}, "paths": [{"whole_spin": "singlet", "tries": 96, "path": "The lowest found. A lower one may exist.", "stages": [{"saddle_between": "the reactants' complex and an intermediate with both the old and the new bonds, by descents on the potential, whose saddle is like this one", "imaginary_mode_cm-1": "206i", "enthalpy_over_the_free_reactants_at_298_K_kJ_mol": {"ωB97M-V": 8.0, "PW6B95-D3(BJ)": 2.1, "PBE0-D3(BJ)": -5.4, "r²SCAN-D4": -4.0, "CCSD(T)": 10.4, "range": "15.8 kJ/mol, of values near zero", "signs": "differ"}, "of_which_zero_point_kJ_mol": 9.0, "entropy_at_298_K_J_mol_K": -141.9, "parting": ["Pt–C 2.12 Å, order 0.49; summed over that group's 3 donor atoms, 1.50", "B–H 1.24 Å, order 0.89"], "forming": ["Pt–H 2.09 Å, order 0.06", "B–C 2.15 Å, order 0.43"], "other_bonds_between_the_two": ["Pt–B 2.44 Å, order 0.20"], "charge_on_the_first_reactants_atoms_e": 0.32, "structure_Å": "Pt 0.00 0.00 0.00; C -0.91 1.59 -1.25; H -1.79 1.07 -1.64; H -0.30 2.13 -1.98; C -0.84 1.94 0.10; H -0.13 2.71 0.44; C -1.57 1.13 1.07; H -2.66 1.11 0.93; H -1.31 1.27 2.12; C 1.08 -1.40 1.23; H 0.57 -2.31 1.57; H 1.56 -0.81 2.01; C 1.61 -1.37 -0.10; H 1.41 -2.21 -0.78; C 2.05 -0.13 -0.64; H 2.29 -0.09 -1.70; H 2.60 0.57 -0.01; B -2.26 -0.80 0.42; H -1.49 -1.43 -0.33; H -3.22 -0.40 -0.20; H -2.46 -1.29 1.50"}, {"no_barrier": "On the potential the free products can fall together into an intermediate with both the old and the new bonds with no barrier. ωB97X-D3(BJ) single points at 23 places on that approach, from +5 to -163 kJ/mol over those molecules in their lowest spins, show none over 4 kJ/mol, though one between two of them wouldn't show, and that functional and basis tend to bind more than ωB97M-V does."}], "lowest_complexes_found": [{"what": "an intermediate with both the old and the new bonds", "enthalpy_over_the_free_reactants_at_298_K_kJ_mol": {"ωB97M-V": -108.3, "PW6B95-D3(BJ)": -110.0, "PBE0-D3(BJ)": -122.9, "r²SCAN-D4": -117.5, "range": "14.6 kJ/mol, 13% of their mean size", "signs": "agree"}, "entropy_at_298_K_J_mol_K": -143.0, "parting": ["Pt–C 2.24 Å, order 0.51; summed over that group's 3 donor atoms, 0.93", "B–H 1.38 Å, order 0.51"], "forming": ["Pt–H 1.72 Å, order 0.46", "B–C 1.62 Å, order 1.02"], "other_bonds_between_the_two": ["Pt–B 2.41 Å, order 0.23"], "charge_on_the_first_reactants_atoms_e": 0.3}, {"what": "the reactants' complex", "enthalpy_over_the_free_reactants_at_298_K_kJ_mol": {"ωB97M-V": -41.1, "PW6B95-D3(BJ)": -48.6, "PBE0-D3(BJ)": -51.5, "r²SCAN-D4": -57.2, "range": "16.1 kJ/mol, 32% of their mean size", "signs": "agree"}, "entropy_at_298_K_J_mol_K": -138.6, "parting": ["Pt–C 2.13 Å, order 0.40; summed over that group's 3 donor atoms, 1.75", "B–H 1.21 Å, order 0.99"], "forming": ["Pt–H 2.64 Å, order 0.00", "B–C 3.13 Å, order 0.02"], "other_bonds_between_the_two": ["Pt–B 2.42 Å, order 0.37"], "charge_on_the_first_reactants_atoms_e": 0.31}]}], "rates": {"°C": [100, 200, 300, 400], "log10_rate_constant_cm3_per_molecule_and_s": {"ωB97M-V": [-18.5, -15.9, -14.5, -14.1], "PW6B95-D3(BJ)": [-17.8, -15.4, -14.1, -13.6], "PBE0-D3(BJ)": [-18.1, -15.6, -14.0, -13.2], "r²SCAN-D4": [-18.1, -15.6, -14.0, -13.3], "CCSD(T)": [-20.2, -17.3, -15.4, -14.4], "range": [2.4, 1.9, 1.4, 1.2]}, "ωB97M-V_log10_chance_per_collision": [-9.3, -6.7, -5.4, -5.0], "ωB97M-V_limited_at_300_°C_by": "a saddle", "ωB97M-V_tunnelling_factor_at_the_highest_saddle": [1.0, 1.0, 1.0, 1.0]}, "run_times": ["search over shapes, conformers and spins, with the learned potential OrbMol-v2, 4 runs (4 to 17 atoms): 12 to 99 s each on 4 vCPUs (AMD EPYC, Intel Xeon).", "ωB97X-D3(BJ) relaxations and vibrations, and single points in four functionals, in PySCF, 2 runs (10 to 17 atoms): 183 to 759 s each on 8 vCPUs (AMD EPYC).", "ωB97X-D3(BJ) relaxations and vibrations, and single points in four functionals, in PySCF, 2 runs (4 to 11 atoms): 14 to 222 s each on 4 vCPUs (AMD EPYC, Intel Xeon).", "search for a reaction's path, with the learned potential OrbMol-v2 (21 atoms): 1,162 s on 16 vCPUs (AMD EPYC).", "ωB97X-D3(BJ) saddle search and vibrations, and single points in four functionals, in PySCF (21 atoms): 1,517 s on 8 vCPUs (AMD EPYC).", "ωB97X-D3(BJ) single points along a path, in PySCF (21 atoms): 571 s on 8 vCPUs (Intel Xeon).", "ωB97X-D3(BJ) relaxation of a complex, its vibrations, and single points in four functionals, in PySCF, 2 runs (21 atoms): 1,719 to 1,810 s each on 8 vCPUs (AMD EPYC).", "CCSD(T) in a triple-zeta basis, and MP2 in that and a quadruple-zeta one, in PySCF, 2 runs (17 to 21 atoms): 2,247 to 7,903 s each on 32 vCPUs (Intel Xeon).", "CCSD(T) in a triple-zeta basis, and MP2 in that and a quadruple-zeta one, in PySCF (4 atoms): 5 s on 4 vCPUs (AMD EPYC).", "CCSD(T) in a triple-zeta basis, and MP2 in that and a quadruple-zeta one, in PySCF, 2 runs (10 to 11 atoms): 140 to 415 s each on 8 vCPUs (AMD EPYC, Intel Xeon)."]}